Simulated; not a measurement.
{"title": "Electromigration barriers: the Al vacancy in Ni5Al3", "crystal": {"formula": "Ni5Al3", "structure": "space group Cmmm", "space group": "Cmmm (65)", "r²SCAN conventional cell's edges in Å, and its angles": [6.577, 7.402, 3.728, 90.0, 90.0, 90.0]}, "method": "Plane-wave PAW DFT in our DFT code, in a periodic cell of 128 sites, at the perfect crystal's lattice at 0 K, with no spin–orbit coupling or zero-point energy. The learned potential PET-MAD proposed the starting structures, and gives none of the values. Structures and vibrations are r²SCAN's, without spin, with 0.25 eV of Gaussian smearing and k-points about 0.25 Å⁻¹ apart. Energies are single points on an interpolated mesh that is three times as fine, extrapolated from 0.15 eV of smearing to none, each with a search for lower electronic and magnetic states at 0.32 Å⁻¹. PBEsol and RPBE take those structures, scaled to their own volumes of the crystal. The smooth cutoff's middle is 480 eV in r²SCAN and 360 eV in the others. Each energy is corrected to zero pressure, by r²SCAN's stress and bulk modulus. The vibrations of form 2, form 3, form 4, the saddle of hop 7, the saddle of hop 16 and the saddle of hop 18 were run separately, in 97 minutes on an H100, and aren't among its listed runs.", "lab_check": "This method missed its lab check. The main method differed from the measured values of 12 energies of vacancies' formation and migration by 12% on average; 5 elements' activation energies of self-diffusion by 3% on average; 5 elements' diffusion coefficients at high temperatures by a factor of 6.9 on average (all too low); 7 tracers' activation energies in compounds by 27% on average (5 too high); and 4 tracers' diffusion coefficients in compounds by a factor of 110 on average (all too low). Those are in Al, Co, Cu, Mo, MoSi2, Ni2Si, Ni3Al, NiAl, TiAl and W, and we found no firm value for Ru, Rh or Ir. Only the compounds' tracers were outside our limits. Compounds were taken as exactly stoichiometric, though a slight excess of one element can move their energies by more than these misses.", "our_tests": "In r²SCAN, in five or six crystals of high symmetry, cells of over twice the size moved 24 single defects' formation energies by 2% on average (0.13 eV at most), and 10 vacancies' barriers by 2% (0.08 eV). One of those cells' 9 searches for an interstitial missed its lowest form, by 0.2 eV. Denser k-points moved such energies by under 1% on average, and prefactors by up to threefold. A second search, on another potential, repeated 20 of 20 defects' barriers, and VASP's single points differed on 13 by under 1% on average (0.04 eV at most). A search can still miss a lower form or route. ", "about": "As this defect travels it carries 1 Al atom the other way. A migration barrier is the highest saddle of the lowest route found on which the defect advances without end, over the lowest form that has the same atoms, which needn't lie on that route. How much it carries depends on its number too, so the activation energy adds its formation energy, with atoms taken from or given to the bulk. That is an effective energy at 300 °C, with the chemical potentials that the bulk's single defects set at the exact composition. Rates are from classical harmonic transition-state theory, with the forms in equilibrium with each other, and are poor for barriers under about 0.15 eV. All methods use r²SCAN's vibrations of all the free atoms, in which any mode under 1.0 THz counts as that, but for a saddle's unstable one. Diffusion is that of a walk on the listed hops. A hop with no prefactor of its own takes that of r²SCAN's limiting one, and a form with no vibrations of its own takes the entropy of r²SCAN's lowest. The walk's count of parallel paths can be threefold off. The temperatures stand for a working chip, an accelerated test and the hottest step in making its wiring, at zero pressure. The current's force isn't calculated here. Lengths are in Å, volumes in Å³, charges in e and moments in μB. Bader charges are rough, and are left out where the program found their basins unstable.", "search": {"about": "The potential tried hops of near atoms of either element into an empty site, and of two in a chain where one alone fell back. The defect had to stay within about 5 Å across, with at most three further misplaced atoms or empty sites. It sought no saddle over 7 eV. r²SCAN screened the likely hops by single points, and refined the lowest routes by climbing-image elastic bands.", "on the potential": {"forms": 103, "elastic bands": 328}, "in r²SCAN": {"single points": 58, "relaxations": 20, "elastic bands": 21}}, "effective formation energy of its lowest form, eV": {"r²SCAN": 1.53, "PBEsol": 1.52, "RPBE": 1.33, "spread": "0.20 eV, or 14% of their mean size"}, "supercell": [[-6.5772, 7.4016, -7.4559], [-6.5772, -7.4016, 7.4559], [6.5772, 7.4016, 7.4559]], "perfect crystal, in r²SCAN": {"Al": {"mean Bader charge": 2.01, "mean Bader volume": 5.2}, "Ni": {"mean Bader charge": -1.2, "mean Bader volume": 15.06}}, "forms, with energies over each method's lowest": [{"form": 1, "energy, eV": {"r²SCAN": 0.0, "PBEsol": 0.06, "RPBE": 0.0}, "in r²SCAN": {"parts": [{"part": "Al vacancy", "site's multiplicity and symmetry": "2, mmm", "neighbours": {"Ni": "4 at 2.28, 4 at 2.45", "Al": "4 at 2.73"}, "neighbours in the perfect cell": {"Ni": "4 at 2.38, 4 at 2.48", "Al": "4 at 2.78"}}], "structure": {"elements, in order": "Al47Ni80", "positions": [[3.2886, 5.3731, 9.2776], [-3.2883, 2.0281, 1.8217], [-3.2885, -0.0001, 3.6729], [-3.2886, -2.0629, 5.5862], [-3.2886, 2.0628, 5.5861], [-6.5772, -3.7008, 3.728], [-0.0152, 1.625, 13.0567], [-6.5692, -1.6397, 5.5891], [-0.0206, 3.681, 0.0], [-0.0153, 1.625, 1.855], [0.0081, 5.7619, 1.8668], [0.0001, 3.7007, 3.7279], [-0.008, 1.6397, 5.5891], [0.0153, 5.7765, 5.6009], [0.0208, 3.7205, 7.4558], [-0.0081, 1.6397, 9.3227], [-6.5618, -1.6251, 1.8549], [-3.2886, 0.0, 7.4558], [-3.2886, -2.0629, 9.3256], [-3.2885, 2.0629, 9.3255], [3.2886, 7.4015, 3.7828], [3.2889, 5.3732, 5.6341], [-3.2886, 2.0279, -1.8216], [-6.5772, 3.7008, -3.7279], [0.0155, 9.0266, 5.6009], [-6.5853, 5.7618, -1.8668], [-6.5564, 3.681, 0.0], [-6.5619, 1.625, 1.8549], [-6.5852, 5.7618, 1.8668], [-9.8657, 0.0, -0.0001], [-3.2886, 5.3368, 9.325], [-9.8657, 2.0647, 1.869], [-3.2886, 7.4016, -3.7214], [-3.2885, 5.3422, -1.8626], [-3.2886, 9.4611, -1.8627], [-3.2886, 7.4016, 0.0], [-3.2886, 5.3421, 1.8626], [-3.2885, 9.4611, 1.8626], [-3.2885, 7.4015, 3.7214], [-3.2885, 5.3368, 5.5868], [-9.8658, 2.0647, -1.869], [-6.5772, 3.7007, 3.7279], [-6.569, 1.6397, 5.589], [-6.5925, 5.7765, 5.6008], [-0.0207, 11.1221, 0.0], [0.0081, 9.0413, 1.8668], [-6.5924, 5.7765, -5.6008], [-6.5941, 0.0, -0.0001], [-4.9171, 1.8272, 0.0001], [1.6602, 5.5743, 7.4558], [-4.7295, 0.0, 1.762], [-1.8476, -0.0002, 1.7619], [-6.5612, 0.0, 3.7216], [-4.9229, 1.852, 3.7155], [-4.9229, -1.852, 3.7157], [-4.7492, 0.0, 5.5734], [-1.828, 0.0, 5.5735], [-3.2886, 3.701, -3.7203], [-8.2144, -1.8474, 3.7257], [-1.6543, 1.8521, 11.1961], [-8.061, -3.7005, 5.5855], [-5.1058, -3.7052, 5.5949], [-3.2886, 3.6915, 0.0], [-1.6411, 5.5505, 0.0], [-1.6599, 1.8273, -0.0001], [-1.4836, 3.7011, 1.8703], [1.4714, 3.6963, 1.861], [-3.2886, 3.701, 3.7203], [-1.6372, 5.5541, 3.7301], [-1.6542, 1.852, 3.7158], [-1.4714, 3.7051, 5.5949], [1.4838, 3.7006, 5.5855], [-3.2886, 3.6956, 7.4558], [-1.654, 5.5496, 7.4559], [-1.6405, 1.8544, 7.4558], [-1.4713, 3.7052, 9.3168], [1.4836, 3.7004, 9.3262], [0.0095, 7.4016, 0.0], [-4.9367, 1.8543, 7.4559], [-4.9367, -1.8543, 7.4558], [-4.7492, 0.0, 9.3382], [-1.828, 0.0, 9.3382], [0.0161, 7.4016, 3.7343], [1.6544, 9.2537, 3.7402], [1.6543, 5.5495, 3.7403], [1.8477, 7.4013, 5.6939], [4.7297, 7.4015, 5.6939], [-3.2886, -3.7011, 3.7204], [-1.6542, -1.8521, 3.7157], [-1.6373, 9.2489, 3.7302], [-8.0486, 3.6963, -1.8609], [-5.0933, 3.7011, -1.8704], [-3.2886, -3.6956, 7.4559], [-1.6404, -1.8544, 7.4559], [-8.2312, 1.8519, -0.0001], [-8.0485, 3.6964, 1.8609], [-5.0934, 3.701, 1.8703], [0.017, -0.0001, -0.0001], [-4.9232, -5.5497, 7.4559], [-4.9232, 5.5497, 7.4558], [-11.3368, 0.0, 1.8692], [-8.3947, -0.0001, 1.8691], [-0.0159, 0.0, 3.7217], [1.6373, 1.8473, 3.7257], [-4.9399, 5.5541, -3.7301], [-4.7719, 7.4015, -1.8621], [-1.8052, 7.4016, -1.8621], [-0.0095, 0.0, 7.4559], [1.6411, 1.851, 7.4559], [-4.9361, 5.5506, 0.0], [-4.7719, 7.4016, 1.8622], [-1.8053, 7.4015, 1.8621], [-0.016, 0.0, 11.1901], [1.6373, 1.8473, 11.1859], [-4.9399, 5.5541, 3.7301], [-4.7598, 7.4015, 5.5867], [-1.8173, 7.4016, 5.5867], [3.2886, 3.7005, 3.7354], [-1.6542, -1.852, 11.196], [-8.2144, 1.8473, 3.7257], [-8.0608, 3.7004, 5.5855], [-5.1058, 3.7052, 5.5949], [3.2886, 3.71, 7.4558], [4.9172, 5.5742, 7.456], [-1.641, 9.2526, 0.0], [-1.4836, 11.102, 1.8704], [1.4713, 11.1067, 1.861]]}}}, {"form": 2, "energy, eV": {"r²SCAN": 0.04, "PBEsol": 0.0, "RPBE": 0.08}, "in r²SCAN": {"parts": [{"part": "Ni vacancy", "site's multiplicity and symmetry": "4, 2mm"}, {"part": "Ni on Al's site", "site's multiplicity and symmetry": "2, mmm"}], "the parts' distances from each other, from an antisite's lattice site": [4.52], "its vibrations' entropy over form 1's, with thermal expansion, in k": 0.4, "its share of these defects at 300 °C": 0.7}}, {"form": 3, "energy, eV": {"r²SCAN": 0.12, "PBEsol": 0.08, "RPBE": 0.13}, "in r²SCAN": {"parts": [{"part": "Ni vacancy", "site's multiplicity and symmetry": "4, 2mm"}, {"part": "Ni on Al's site", "site's multiplicity and symmetry": "2, mmm"}], "the parts' distances from each other, from an antisite's lattice site": [2.38], "its vibrations' entropy over form 1's, with thermal expansion, in k": 0.7, "its share of these defects at 300 °C": 0.1}}, {"form": 4, "energy, eV": {"r²SCAN": 0.17, "PBEsol": 0.14, "RPBE": 0.19}, "in r²SCAN": {"parts": [{"part": "Ni vacancy", "site's multiplicity and symmetry": "4, ..2/m"}, {"part": "Ni on Al's site", "site's multiplicity and symmetry": "2, mmm"}], "the parts' distances from each other, from an antisite's lattice site": [4.47], "its vibrations' entropy over form 1's, with thermal expansion, in k": 0.5, "its share of these defects at 300 °C": 0.05}}, {"form": 5, "energy, eV": {"r²SCAN": 0.18, "PBEsol": 0.15, "RPBE": 0.19}, "in r²SCAN": {"parts": [{"part": "Ni vacancy", "site's multiplicity and symmetry": "4, ..2/m"}, {"part": "Ni on Al's site", "site's multiplicity and symmetry": "2, mmm"}], "the parts' distances from each other, from an antisite's lattice site": [2.48]}}, {"form": 6, "energy, eV": {"r²SCAN": 0.4, "PBEsol": 0.53, "RPBE": 0.4}, "in r²SCAN": {"parts": [{"part": "Al vacancy", "site's multiplicity and symmetry": "4, m2m"}]}}, {"form": 7, "energy, eV": {"r²SCAN": 0.69, "PBEsol": 0.68, "RPBE": 0.64}, "in r²SCAN": {"parts": [{"part": "Ni vacancy", "site's multiplicity and symmetry": "4, ..2/m"}, {"part": "Ni on Al's site", "site's multiplicity and symmetry": "4, m2m"}], "the parts' distances from each other, from an antisite's lattice site": [2.49]}}, {"form": 8, "energy, eV": {"r²SCAN": 0.77, "PBEsol": 0.75, "RPBE": 0.72}, "in r²SCAN": {"parts": [{"part": "Ni vacancy", "site's multiplicity and symmetry": "4, 2mm"}, {"part": "Ni on Al's site", "site's multiplicity and symmetry": "4, m2m"}], "the parts' distances from each other, from an antisite's lattice site": [2.44]}}, {"form": 9, "energy, eV": {"r²SCAN": 0.89, "PBEsol": 0.96, "RPBE": 0.84}, "in r²SCAN": {"parts": [{"part": "Ni vacancy", "site's multiplicity and symmetry": "2, mmm"}, {"part": "Ni on Al's site", "site's multiplicity and symmetry": "4, m2m"}], "the parts' distances from each other, from an antisite's lattice site": [2.48]}}, {"form": 10, "energy, eV": {"r²SCAN": 0.93, "PBEsol": 0.95, "RPBE": 0.85}, "in r²SCAN": {"parts": [{"part": "Al vacancy", "site's multiplicity and symmetry": "2, mmm"}, {"part": "Al on Ni's site", "site's multiplicity and symmetry": "4, 2mm"}, {"part": "Ni on Al's site", "site's multiplicity and symmetry": "2, mmm"}], "the parts' distances from each other, from an antisite's lattice site": [2.38, 3.73, 2.38]}}, {"form": 11, "energy, eV": {"r²SCAN": 0.96, "PBEsol": 1.06, "RPBE": 0.92}, "in r²SCAN": {"parts": [{"part": "Al vacancy", "site's multiplicity and symmetry": "4, m2m"}, {"part": "Al on Ni's site", "site's multiplicity and symmetry": "2, mmm"}, {"part": "Ni on Al's site", "site's multiplicity and symmetry": "4, m2m"}], "the parts' distances from each other, from an antisite's lattice site": [2.48, 3.27, 2.48]}}, {"form": 12, "energy, eV": {"r²SCAN": 1.04, "PBEsol": 1.01, "RPBE": 0.93}, "in r²SCAN": {"parts": [{"part": "Ni vacancy", "site's multiplicity and symmetry": "4, 2mm"}, {"part": "Al on Ni's site", "site's multiplicity and symmetry": "4, 2mm"}, {"part": "Ni on Al's site", "site's multiplicity and symmetry": "2, mmm"}, {"part": "Ni on Al's site", "site's multiplicity and symmetry": "2, mmm"}], "the parts' distances from each other, from an antisite's lattice site": [2.95, 2.38, 2.38, 2.38, 2.38, 3.73]}}, {"form": 13, "energy, eV": {"r²SCAN": 1.31, "PBEsol": 1.39, "RPBE": 1.24}, "in r²SCAN": {"parts": [{"part": "Al vacancy", "site's multiplicity and symmetry": "4, m2m"}, {"part": "Al on Ni's site", "site's multiplicity and symmetry": "4, ..2/m"}, {"part": "Ni on Al's site", "site's multiplicity and symmetry": "2, mmm"}], "the parts' distances from each other, from an antisite's lattice site": [2.49, 4.12, 2.48]}}, {"form": 14, "energy, eV": {"r²SCAN": 1.35, "PBEsol": 1.34, "RPBE": 1.26}, "in r²SCAN": {"parts": [{"part": "Ni vacancy", "site's multiplicity and symmetry": "4, 2mm"}, {"part": "Al on Ni's site", "site's multiplicity and symmetry": "2, mmm"}, {"part": "Ni on Al's site", "site's multiplicity and symmetry": "4, m2m"}, {"part": "Ni on Al's site", "site's multiplicity and symmetry": "4, m2m"}], "the parts' distances from each other, from an antisite's lattice site": [2.6, 2.44, 2.44, 2.48, 2.48, 3.27]}}, {"form": 15, "energy, eV": {"r²SCAN": 1.49, "PBEsol": 1.5, "RPBE": 1.35}, "in r²SCAN": {"parts": [{"part": "Al vacancy", "site's multiplicity and symmetry": "2, mmm"}, {"part": "Al on Ni's site", "site's multiplicity and symmetry": "4, ..2/m"}, {"part": "Ni on Al's site", "site's multiplicity and symmetry": "4, m2m"}], "the parts' distances from each other, from an antisite's lattice site": [2.48, 4.12, 2.49]}}, {"form": 16, "energy, eV": {"r²SCAN": 1.53, "PBEsol": 1.53, "RPBE": 1.38}, "in r²SCAN": {"parts": [{"part": "Al vacancy", "site's multiplicity and symmetry": "2, mmm"}, {"part": "Al on Ni's site", "site's multiplicity and symmetry": "4, 2mm"}, {"part": "Ni on Al's site", "site's multiplicity and symmetry": "4, m2m"}], "the parts' distances from each other, from an antisite's lattice site": [2.38, 4.12, 2.44]}}, {"form": 17, "energy, eV": {"r²SCAN": 1.69, "PBEsol": 1.64, "RPBE": 1.55}, "in r²SCAN": {"parts": [{"part": "Ni vacancy", "site's multiplicity and symmetry": "4, ..2/m"}, {"part": "Al on Ni's site", "site's multiplicity and symmetry": "4, 2mm"}, {"part": "Ni on Al's site", "site's multiplicity and symmetry": "4, m2m"}, {"part": "Ni on Al's site", "site's multiplicity and symmetry": "2, mmm"}], "the parts' distances from each other, from an antisite's lattice site": [2.63, 2.49, 2.48, 2.44, 2.38, 4.12]}}, {"form": 18, "energy, eV": {"r²SCAN": 1.77, "PBEsol": 1.73, "RPBE": 1.62}, "in r²SCAN": {"parts": [{"part": "Ni vacancy", "site's multiplicity and symmetry": "4, 2mm"}, {"part": "Al on Ni's site", "site's multiplicity and symmetry": "4, ..2/m"}, {"part": "Ni on Al's site", "site's multiplicity and symmetry": "2, mmm"}, {"part": "Ni on Al's site", "site's multiplicity and symmetry": "4, m2m"}], "the parts' distances from each other, from an antisite's lattice site": [2.63, 2.38, 2.44, 2.48, 2.49, 4.12]}}], "hops, with energies likewise": [{"hop": 1, "from form": 3, "to form": 1, "moves": ["Ni goes 2.12 Å along about ⟨10-2⟩, from Al's site to Ni's site"], "saddle, eV": {"r²SCAN": 0.68, "PBEsol": 0.6, "RPBE": 0.56}}, {"hop": 2, "from form": 10, "to form": 3, "moves": ["Al goes 2.02 Å along about ⟨102⟩, from Ni's site to Al's site"], "saddle, eV": {"r²SCAN": 0.99, "PBEsol": 0.95, "RPBE": 0.88}}, {"hop": 3, "from form": 1, "to form": 5, "moves": ["Ni goes 2.37 Å along about ⟨1-10⟩, from Ni's site to Al's site"], "saddle, eV": {"r²SCAN": 1.05, "PBEsol": 1.0, "RPBE": 0.89}}, {"hop": 4, "from form": 6, "to form": 8, "moves": ["Ni goes 2.32 Å along about ⟨110⟩, from Ni's site to Al's site"], "saddle, eV": {"r²SCAN": 1.3, "PBEsol": 1.26, "RPBE": 1.17}}, {"hop": 5, "from form": 10, "to form": 12, "moves": ["Ni goes 1.97 Å along about ⟨10-2⟩, from Ni's site to Al's site"], "saddle, eV": {"r²SCAN": 1.43, "PBEsol": 1.36, "RPBE": 1.23}, "r²SCAN Vineyard prefactor from form 1, THz": 31.0}, {"hop": 6, "from form": 7, "to form": 6, "moves": ["Ni goes 2.38 Å along about ⟨102⟩, from Al's site to Ni's site"], "saddle, eV": {"r²SCAN": 1.56, "PBEsol": 1.56, "RPBE": 1.38}}, {"hop": 7, "from form": 1, "to form": 6, "moves": ["Al goes 2.65 Å along about ⟨01-2⟩, from Al's site to Al's site"], "saddle, eV": {"r²SCAN": 1.55, "PBEsol": 1.55, "RPBE": 1.38}, "r²SCAN Vineyard prefactor from form 1, THz": 5.7}, {"hop": 8, "from form": 11, "to form": 9, "moves": ["Al goes 2.21 Å along about ⟨012⟩, from Ni's site to Al's site"], "saddle, eV": {"r²SCAN": 1.58, "PBEsol": 1.55, "RPBE": 1.41}}, {"hop": 9, "from form": 7, "to form": 15, "moves": ["Al goes 2.08 Å along about ⟨110⟩, from Al's site to Ni's site"], "saddle, eV": {"r²SCAN": 1.57, "PBEsol": 1.51, "RPBE": 1.39}}, {"hop": 10, "from form": 13, "to form": 5, "moves": ["Al goes 2.23 Å along about ⟨102⟩, from Ni's site to Al's site"], "saddle, eV": {"r²SCAN": 1.57, "PBEsol": 1.55, "RPBE": 1.42}}, {"hop": 11, "from form": 16, "to form": 8, "moves": ["Al goes 2.08 Å along about ⟨10-2⟩, from Ni's site to Al's site"], "saddle, eV": {"r²SCAN": 1.66, "PBEsol": 1.59, "RPBE": 1.47}}, {"hop": 12, "from form": 9, "to form": 7, "moves": ["Ni goes 2.34 Å along about ⟨1-10⟩, from Ni's site to Ni's site"], "saddle, eV": {"r²SCAN": 1.74, "PBEsol": 1.69, "RPBE": 1.53}}, {"hop": 13, "from form": 6, "to form": 9, "moves": ["Ni goes 2.5 Å along about ⟨01-2⟩, from Ni's site to Al's site"], "saddle, eV": {"r²SCAN": 1.96, "PBEsol": 2.01, "RPBE": 1.77}}, {"hop": 14, "from form": 11, "to form": 14, "moves": ["Ni goes 2.46 Å along about ⟨1-10⟩, from Ni's site to Al's site"], "saddle, eV": {"r²SCAN": 2.15, "PBEsol": 2.14, "RPBE": 1.94}, "r²SCAN Vineyard prefactor from form 1, THz": 25.0}, {"hop": 15, "from form": 18, "to form": 17, "moves": ["Al goes 2.25 Å along about ⟨01-2⟩, from Ni's site to Ni's site"], "saddle, eV": {"r²SCAN": 2.19, "PBEsol": 2.02, "RPBE": 1.95}}, {"hop": 16, "from form": 18, "to form": 13, "moves": ["Ni goes 2.4 Å along about ⟨110⟩, from Al's site to Ni's site"], "saddle, eV": {"r²SCAN": 2.4, "PBEsol": 2.36, "RPBE": 2.15}, "r²SCAN Vineyard prefactor from form 1, THz": 25.0}, {"hop": 17, "from form": 15, "to form": 18, "moves": ["Ni goes 2.34 Å along about ⟨102⟩, from Ni's site to Al's site"], "saddle, eV": {"r²SCAN": 2.49, "PBEsol": 2.42, "RPBE": 2.18}, "r²SCAN Vineyard prefactor from form 1, THz": 61.0}, {"hop": 18, "from form": 17, "to form": 16, "moves": ["Ni goes 2.4 Å along about ⟨110⟩, from Al's site to Ni's site"], "saddle, eV": {"r²SCAN": 2.56, "PBEsol": 2.49, "RPBE": 2.24}, "r²SCAN Vineyard prefactor from form 1, THz": 58.0}], "directions": {"along a": {"the hops in one period of r²SCAN's route, each in some orientation and sense": [17, 16, 10, 3, 7, 6, 9], "limiting hop": {"r²SCAN": 17, "PBEsol": 17, "RPBE": 17}, "migration barrier, eV": {"r²SCAN": 2.49, "PBEsol": 2.42, "RPBE": 2.18, "spread": "0.31 eV, or 13% of their mean size"}, "activation energy, with its formation, eV": {"r²SCAN": 4.02, "PBEsol": 3.94, "RPBE": 3.51, "spread": "0.51 eV, or 13% of their mean size"}, "r²SCAN migration volume": 2.9, "rates": {"r²SCAN unstable mode, i THz": 3.4, "r²SCAN Vineyard prefactor from form 1, in the fixed cell, THz": 61.0, "prefactor with thermal expansion, as used, THz": 240.0, "prefactor in a method with another limiting hop or lowest form, from r²SCAN's vibrations of those, with thermal expansion, as used, THz": {"PBEsol": 160.0}, "log10 of the passages over one such saddle each way, per second, over the number of defects in the lowest form": {"100 °C": {"r²SCAN": -19.2, "PBEsol": -18.5, "RPBE": -15.1, "spread": 4.1}, "300 °C": {"r²SCAN": -7.5, "PBEsol": -7.1, "RPBE": -4.8, "spread": 2.7}, "400 °C": {"r²SCAN": -4.2, "PBEsol": -3.9, "RPBE": -1.9, "spread": 2.3}}}, "log10 of the defect's own diffusion coefficient at 300 °C, in cm²/s": {"r²SCAN": -22.5, "PBEsol": -22.3, "RPBE": -19.8}, "limiting saddle, in r²SCAN": {"moving atoms": [{"element": "Ni", "off the straight line": 0.06, "neighbours": {"Al": "1 at 2.30, 1 at 2.41, 1 at 2.48, 1 at 2.70, 1 at 2.93", "Ni": "1 at 2.37, 1 at 2.44, 1 at 2.68, 1 at 2.72"}}], "structure": {"elements, in order": "Al47Ni80", "positions": [[-3.1556, 0.0527, 0.0523], [-3.2598, 2.0691, 1.874], [-3.2888, -0.0406, 3.6803], [-3.295, -2.0465, 5.5961], [-3.2581, 2.0802, 5.6054], [-6.4137, -3.7169, 3.5604], [0.023, 1.6348, 13.037], [-6.5573, -1.631, 5.5776], [0.0245, 3.7171, -0.0141], [0.011, 1.6457, 1.8738], [-0.0081, 5.7755, 1.8672], [0.0025, 3.7008, 3.7815], [0.0049, 1.6576, 5.6223], [-0.0885, 5.7812, 5.5317], [1.6518, 5.607, 7.487], [0.0147, 1.5846, 9.2999], [-6.6582, -1.6082, 1.938], [-3.2461, 0.034, 7.4586], [-3.3052, -2.0592, 9.3229], [-3.2826, 2.0523, 9.3204], [3.2891, 7.4128, 3.7265], [3.3684, 5.3308, 5.5198], [-3.2625, 2.0683, -1.8709], [-6.6029, 3.6823, -3.7344], [-0.0091, 9.0235, 5.5829], [-6.6012, 5.7382, -1.8773], [-6.5761, 3.6855, -0.003], [-6.585, 1.6406, 1.8622], [-6.5601, 5.7498, 1.8518], [-9.837, -0.0411, 0.0071], [-3.28, 5.3324, 9.3214], [-9.889, 2.0614, 1.8636], [-3.2952, 7.3886, -3.7215], [-3.2765, 5.3125, -1.8689], [-3.3207, 9.4843, -1.8632], [-3.2811, 7.3893, -0.0097], [-3.2836, 5.3272, 1.8501], [-3.4861, 9.5971, 1.8372], [-3.2997, 7.3906, 3.7173], [-3.2583, 5.3076, 5.6139], [-9.887, 2.0632, -1.8623], [-6.5713, 3.6875, 3.7211], [-6.5875, 1.6435, 5.6071], [-6.5923, 5.7474, 5.6032], [-0.0171, 11.0932, 0.0183], [-0.0245, 9.0566, 1.8613], [-6.5774, 5.7397, -5.5845], [-6.6039, -0.0268, -0.0124], [-4.925, 1.8393, -0.005], [3.2137, 5.4106, 9.3152], [-4.7992, 0.0326, 1.8435], [-1.7469, -0.0007, 1.8991], [-6.5832, 0.032, 3.744], [-4.9133, 1.8581, 3.7391], [-4.9401, -1.7991, 3.7387], [-4.7401, 0.0412, 5.606], [-1.8161, 0.0059, 5.5745], [-3.2891, 3.6865, -3.7336], [-8.2125, -1.8706, 3.7447], [-1.6045, 1.8597, 11.1673], [-7.9901, -3.7037, 5.5214], [-5.1132, -3.6935, 5.5599], [-3.2688, 3.6886, -0.0072], [-1.6341, 5.545, -0.0146], [-1.5971, 1.884, -0.0084], [-1.4449, 3.7085, 1.8712], [1.4569, 3.7095, 1.8831], [-3.262, 3.6955, 3.7371], [-1.6623, 5.5549, 3.7097], [-1.628, 1.8446, 3.746], [-1.4106, 3.6944, 5.7124], [1.3958, 3.7593, 5.7445], [-3.3011, 3.695, 7.4677], [-1.5744, 5.4792, 7.4833], [-1.5833, 1.904, 7.4849], [-1.5091, 3.6858, 9.315], [0.745, 3.6921, 8.3798], [-0.0144, 7.4133, 0.0011], [-4.9387, 1.8554, 7.4679], [-4.9299, -1.8218, 7.4565], [-4.7654, 0.0129, 9.3152], [-1.8049, -0.0184, 9.3293], [-0.0141, 7.4273, 3.7143], [1.6419, 9.2517, 3.7281], [1.6287, 5.5646, 3.7472], [1.8508, 7.3659, 5.6388], [4.7726, 7.4133, 5.5735], [-3.34, -3.6672, 3.7284], [-1.6527, -1.8727, 3.7115], [-1.7093, 9.272, 3.6951], [-8.0671, 3.6898, -1.8538], [-5.1026, 3.6822, -1.8724], [-3.3149, -3.6966, 7.4548], [-1.6543, -1.8651, 7.4587], [-8.2408, 1.8539, -0.0002], [-8.0659, 3.6939, 1.8598], [-5.0904, 3.6865, 1.8608], [-0.002, -0.0114, 0.0021], [-4.9345, -5.569, 7.4575], [-4.9448, 5.5339, 7.4671], [-11.3405, -0.0195, 1.8595], [-8.4078, 0.0198, 1.8806], [0.0125, -0.0108, 3.7387], [1.636, 1.8424, 3.7398], [-4.9364, 5.5256, -3.7315], [-4.773, 7.3534, -1.8843], [-1.8141, 7.401, -1.8654], [-0.0123, -0.0252, 7.4355], [1.66, 1.7454, 7.3819], [-4.9307, 5.5322, -0.0135], [-4.7542, 7.3802, 1.8544], [-1.8326, 7.4219, 1.8579], [0.0115, -0.0237, 11.1888], [1.6555, 1.7901, 11.2128], [-4.9222, 5.5292, 3.7369], [-4.7488, 7.3515, 5.6172], [-1.8448, 7.4146, 5.579], [3.2577, 3.7004, 3.7286], [-1.6245, -1.8617, 11.1552], [-8.2473, 1.8579, 3.7339], [-8.0403, 3.6798, 5.584], [-5.1109, 3.6971, 5.6003], [3.2458, 3.7405, 7.4281], [4.9263, 5.527, 7.4762], [-1.6899, 9.2724, 0.023], [-1.5676, 11.1288, 1.8684], [1.4765, 11.0935, 1.8715]]}}}, "along b": {"the hops in one period of r²SCAN's route, each in some orientation and sense": [14, 14, 8, 13, 7, 7, 13, 8], "limiting hop": {"r²SCAN": 14, "PBEsol": 14, "RPBE": 14}, "migration barrier, eV": {"r²SCAN": 2.15, "PBEsol": 2.14, "RPBE": 1.94, "spread": "0.21 eV, or 10% of their mean size"}, "activation energy, with its formation, eV": {"r²SCAN": 3.68, "PBEsol": 3.66, "RPBE": 3.27, "spread": "0.41 eV, or 12% of their mean size"}, "r²SCAN migration volume": 2.8, "rates": {"r²SCAN unstable mode, i THz": 3.4, "r²SCAN Vineyard prefactor from form 1, in the fixed cell, THz": 25.0, "prefactor with thermal expansion, as used, THz": 98.0, "prefactor in a method with another limiting hop or lowest form, from r²SCAN's vibrations of those, with thermal expansion, as used, THz": {"PBEsol": 63.0}, "log10 of the passages over one such saddle each way, per second, over the number of defects in the lowest form": {"100 °C": {"r²SCAN": -15.1, "PBEsol": -15.1, "RPBE": -12.2, "spread": 2.9}, "300 °C": {"r²SCAN": -4.9, "PBEsol": -5.0, "RPBE": -3.1, "spread": 1.9}, "400 °C": {"r²SCAN": -2.1, "PBEsol": -2.2, "RPBE": -0.5, "spread": 1.7}}}, "log10 of the defect's own diffusion coefficient at 300 °C, in cm²/s": {"r²SCAN": -19.8, "PBEsol": -20.0, "RPBE": -17.7}, "limiting saddle, in r²SCAN": {"moving atoms": [{"element": "Ni", "off the straight line": 0.04, "neighbours": {"Al": "1 at 2.31, 1 at 2.58", "Ni": "2 at 2.32, 1 at 2.38, 1 at 2.67, 1 at 2.71, 1 at 2.74"}, "Bader charge": -0.45, "Bader volume": 14.3}], "structure": {"elements, in order": "Al47Ni80", "positions": [[-3.3013, -0.0315, 0.0198], [-3.2932, 2.0609, 1.8538], [-3.3068, -0.0178, 3.6994], [-3.3036, -1.965, 5.7021], [-3.2681, 2.0915, 5.6123], [-6.3889, -3.7296, 3.6373], [0.0182, 1.6277, 13.0641], [-6.553, -1.6328, 5.6032], [-0.0163, 3.6997, 0.0044], [-0.0374, 1.6285, 1.8658], [-0.041, 5.7805, 1.8667], [-0.0252, 3.6973, 3.7182], [-0.0089, 1.6256, 5.5542], [0.0144, 5.7653, 5.5768], [0.2233, 3.6725, 7.5755], [0.0788, 1.6306, 9.3246], [-6.4841, -1.6402, 1.87], [-3.2704, 0.0511, 7.4943], [-3.2945, -2.0417, 9.324], [-3.269, 2.0732, 9.3259], [3.2987, 7.4339, 3.7067], [3.2761, 5.3735, 5.5399], [-3.2742, 2.0825, -1.8796], [-6.6633, 3.692, -3.7587], [-0.0498, 9.0612, 5.558], [-6.6202, 5.7528, -1.8927], [-6.5688, 3.7139, -0.0081], [-6.5572, 1.6657, 1.8665], [-6.5201, 5.786, 1.8651], [-9.8346, -0.0539, 0.0428], [-3.2646, 5.3267, 9.3259], [-9.8623, 2.0505, 1.8667], [-3.2636, 7.3643, -3.756], [-3.2668, 5.3207, -1.8939], [-3.2769, 9.4437, -1.9203], [-3.2832, 7.4199, -0.0041], [-3.2918, 5.362, 1.854], [-3.345, 11.1412, 3.6912], [-3.2824, 7.379, 3.733], [-3.2618, 5.3094, 5.6267], [-9.8605, 1.9764, -1.7534], [-6.5659, 3.7122, 3.7264], [-6.6137, 1.6592, 5.6182], [-6.6036, 5.7562, 5.6117], [-0.0454, 11.0965, 0.0181], [-0.0632, 9.0745, 1.8667], [-6.6408, 5.7175, -5.5925], [-6.5673, 0.0224, -0.0141], [-4.9331, 1.8683, -0.0276], [1.6296, 5.6048, 7.3859], [-4.7906, 0.0462, 1.8596], [-1.828, -0.0248, 1.861], [-6.5616, 0.0268, 3.7428], [-4.9221, 1.8729, 3.7484], [-4.9225, -1.785, 3.8046], [-4.7551, 0.0668, 5.636], [-1.8356, 0.0239, 5.5959], [-3.2755, 3.7027, -3.7378], [-8.1393, -1.8841, 3.7042], [-1.5892, 1.8741, 11.1662], [-7.9958, -3.7068, 5.536], [-5.0635, -3.6973, 5.6319], [-3.2821, 3.7067, -0.0157], [-1.644, 5.5534, -0.0192], [-1.6513, 1.8455, -0.0107], [-1.4939, 3.7059, 1.8584], [1.4656, 3.7014, 1.8678], [-3.2765, 3.7084, 3.734], [-1.6447, 5.547, 3.7415], [-1.6641, 1.8475, 3.7275], [-1.411, 3.6955, 5.6588], [1.4673, 3.7007, 5.5412], [-3.2745, 3.7025, 7.4766], [-1.5542, 5.5075, 7.4898], [-1.58, 1.8832, 7.483], [-1.4343, 3.6973, 9.3237], [2.4243, 2.6933, 9.2473], [-0.0273, 7.4308, 0.009], [-4.9445, 1.8777, 7.4829], [-4.9574, -1.8257, 7.4956], [-4.7989, 0.0318, 9.324], [-1.7666, 0.0133, 9.3265], [-0.0317, 7.4321, 3.7197], [1.6286, 9.2806, 3.709], [1.6261, 5.5741, 3.7009], [1.8139, 7.454, 5.5553], [4.7502, 7.4177, 5.5878], [-3.4633, -2.0616, 1.8208], [-1.7239, -1.857, 3.7171], [-1.781, 9.2628, 3.7009], [-8.1185, 3.709, -1.844], [-5.1243, 3.7033, -1.8995], [-3.2995, -3.6955, 7.4847], [-1.6334, -1.8412, 7.4852], [-8.2074, 1.8541, 0.0265], [-8.0462, 3.7159, 1.8647], [-5.0885, 3.7125, 1.8598], [-0.0264, -0.0255, 0.0154], [-4.9475, -5.5725, 7.4921], [-4.9525, 5.5252, 7.4867], [-11.3737, -0.0302, 1.8659], [-8.332, -0.0145, 1.8694], [-0.0273, -0.0219, 3.7083], [1.6411, 1.8281, 3.6989], [-4.9587, 5.5221, -3.7558], [-4.7632, 7.3424, -1.9262], [-1.8114, 7.3865, -1.8786], [0.0065, -0.0141, 7.4328], [1.6466, 1.7552, 7.2791], [-4.9234, 5.5525, -0.0315], [-4.7247, 7.4494, 1.8637], [-1.8305, 7.417, 1.8621], [0.0203, -0.0088, 11.2039], [1.7172, 1.7584, 11.3161], [-4.9197, 5.5447, 3.752], [-4.7531, 7.3395, 5.654], [-1.8133, 7.3734, 5.611], [3.283, 3.7079, 3.7084], [-1.6374, -1.8354, 11.1629], [-8.217, 1.8509, 3.7096], [-8.0593, 3.715, 5.5604], [-5.1131, 3.7022, 5.6144], [3.2489, 3.72, 7.3328], [4.8824, 5.5226, 7.4623], [-1.7228, 9.2806, 0.0217], [-1.6687, 11.0795, 1.8106], [1.479, 11.1026, 1.872]]}}}, "along c": {"the hops in one period of r²SCAN's route, each in some orientation and sense": [5, 5, 2, 1, 1, 2], "limiting hop": {"r²SCAN": 5, "PBEsol": 5, "RPBE": 5}, "migration barrier, eV": {"r²SCAN": 1.43, "PBEsol": 1.36, "RPBE": 1.23, "spread": "0.20 eV, or 15% of their mean size"}, "activation energy, with its formation, eV": {"r²SCAN": 2.96, "PBEsol": 2.88, "RPBE": 2.56, "spread": "0.40 eV, or 14% of their mean size"}, "r²SCAN migration volume": 1.3, "rates": {"r²SCAN unstable mode, i THz": 2.5, "r²SCAN Vineyard prefactor from form 1, in the fixed cell, THz": 31.0, "prefactor with thermal expansion, as used, THz": 57.0, "prefactor in a method with another limiting hop or lowest form, from r²SCAN's vibrations of those, with thermal expansion, as used, THz": {"PBEsol": 36.0}, "log10 of the passages over one such saddle each way, per second, over the number of defects in the lowest form": {"100 °C": {"r²SCAN": -5.6, "PBEsol": -4.9, "RPBE": -2.9, "spread": 2.7}, "300 °C": {"r²SCAN": 1.2, "PBEsol": 1.6, "RPBE": 2.9, "spread": 1.7}, "400 °C": {"r²SCAN": 3.0, "PBEsol": 3.4, "RPBE": 4.5, "spread": 1.5}}}, "log10 of the defect's own diffusion coefficient at 300 °C, in cm²/s": {"r²SCAN": -14.5, "PBEsol": -14.3, "RPBE": -12.6}, "limiting saddle, in r²SCAN": {"moving atoms": [{"element": "Ni", "off the straight line": 0.08, "neighbours": {"Ni": "2 at 2.37, 1 at 2.58, 1 at 2.60, 1 at 2.68", "Al": "2 at 2.43, 1 at 2.47, 2 at 2.86"}}], "structure": {"elements, in order": "Al47Ni80", "positions": [[3.4363, 5.2963, 9.2804], [-3.141, 2.1052, 1.8244], [-4.7287, 0.0, 1.9732], [-3.2855, -2.0517, 5.5358], [-3.2855, 2.0517, 5.5358], [-6.5665, -3.6878, 3.7067], [0.0014, 1.6574, 13.0131], [-6.5376, -1.6081, 5.5325], [0.0151, 3.7264, -0.0226], [-0.1636, 1.5452, 1.8827], [0.045, 5.7875, 1.8629], [0.029, 3.739, 3.7555], [-0.0148, 1.6546, 5.6132], [0.0356, 5.7958, 5.6466], [0.0067, 3.7153, 7.4704], [-0.0283, 1.6337, 9.3127], [-6.6855, -1.7175, 1.8704], [-3.2811, 0.0, 7.3688], [-3.3243, -2.059, 9.3135], [-3.3243, 2.059, 9.3135], [3.2815, 7.4015, 3.7772], [3.3004, 5.3894, 5.6738], [-3.2767, 2.0122, -1.7821], [-6.5482, 3.6625, -3.7004], [0.0356, 9.0073, 5.6466], [-6.592, 5.747, -1.8427], [-6.5705, 3.6863, 0.0146], [-6.6855, 1.7175, 1.8704], [-6.6056, 5.7678, 1.8568], [-9.915, 0.0, -0.0048], [-3.3238, 5.3392, 9.3206], [-9.901, 2.0623, 1.8648], [-3.3412, 7.4016, -3.7256], [-3.3127, 5.3538, -1.8637], [-3.3128, 9.4494, -1.8637], [-3.278, 7.4016, 0.0068], [-3.2646, 5.3527, 1.857], [-3.2646, 9.4505, 1.857], [-3.2853, 7.4016, 3.716], [-3.3189, 5.3567, 5.5918], [-9.8961, 2.0448, -1.8641], [-6.5665, 3.6878, 3.7067], [-6.5376, 1.6081, 5.5325], [-6.5758, 5.7441, 5.5572], [0.0151, 11.0767, -0.0226], [0.0451, 9.0157, 1.8629], [-6.7409, 5.8563, -5.5732], [-6.587, 0.0, 0.099], [-4.9055, 1.8263, 0.0936], [1.6717, 5.5752, 7.5495], [-3.069, 0.0, 0.269], [-2.4004, 0.0, 2.7847], [-6.5932, 0.0, 3.6456], [-4.8745, 1.8459, 3.639], [-4.8745, -1.8459, 3.6391], [-4.6892, 0.0, 5.407], [-1.8687, 0.0, 5.4154], [-3.3117, 3.6982, -3.7101], [-8.2611, -1.8414, 3.7296], [-1.6712, 1.8601, 11.1841], [-8.0551, -3.6577, 5.5597], [-5.095, -3.6979, 5.5695], [-3.2676, 3.7203, -0.0057], [-1.6193, 5.5736, -0.0219], [-1.5756, 1.9113, -0.0648], [-1.4169, 3.7603, 1.8651], [1.4515, 3.6911, 1.8636], [-3.2784, 3.7252, 3.7203], [-1.6248, 5.5748, 3.7438], [-1.5985, 1.9791, 3.8017], [-1.4821, 3.7587, 5.6231], [1.4939, 3.7138, 5.6197], [-3.3145, 3.7145, 7.4445], [-1.6738, 5.565, 7.4555], [-1.6735, 1.8662, 7.4402], [-1.5197, 3.6812, 9.318], [1.5128, 3.6921, 9.312], [0.0397, 7.4016, -0.0349], [-4.9133, 1.8442, 7.4108], [-4.9133, -1.8442, 7.4108], [-4.7179, 0.0, 9.3028], [-1.8607, 0.0, 9.3076], [0.0457, 7.4016, 3.7633], [1.6689, 9.2395, 3.7693], [1.6689, 5.5636, 3.7693], [1.8778, 7.4016, 5.7551], [4.7828, 7.4015, 5.6325], [-3.2785, -3.7252, 3.7203], [-1.5985, -1.9791, 3.8016], [-1.6248, 9.2283, 3.7438], [-8.0593, 3.6428, -1.8328], [-5.0832, 3.6877, -1.8361], [-3.3145, -3.7145, 7.4445], [-1.6735, -1.8662, 7.4402], [-8.251, 1.8366, -0.0003], [-8.0969, 3.7203, 1.8621], [-5.0644, 3.7094, 1.8561], [-0.0275, 0.0, -0.0296], [-4.9877, -5.5586, 7.4717], [-4.9877, 5.5586, 7.4717], [-11.4065, 0.0, 1.86], [-8.4508, 0.0, 1.8639], [-0.0164, 0.0, 3.7717], [1.6041, 1.8479, 3.7213], [-4.9731, 5.5537, -3.7346], [-4.782, 7.4016, -1.8353], [-1.8166, 7.4016, -1.8775], [-0.0499, 0.0, 7.4412], [1.6342, 1.8427, 7.4647], [-4.943, 5.5589, 0.0088], [-4.7829, 7.4016, 1.8557], [-1.7792, 7.4016, 1.8653], [-0.033, 0.0, 11.175], [1.6371, 1.8418, 11.1604], [-4.9401, 5.5597, 3.7045], [-4.7801, 7.4016, 5.5623], [-1.8159, 7.4016, 5.5997], [3.2655, 3.7034, 3.7458], [-1.6712, -1.8601, 11.1841], [-8.2612, 1.8414, 3.7295], [-8.0551, 3.6578, 5.5597], [-5.095, 3.6979, 5.5695], [3.3096, 3.6813, 7.4502], [5.0016, 5.4903, 7.391], [-1.6193, 9.2295, -0.0219], [-1.4169, 11.0427, 1.8651], [1.4515, 11.1121, 1.8635]]}}}}, "for reference, copper's vacancy, calculated alike": {"migration barrier, eV": {"r²SCAN": 0.81, "PBEsol": 0.82, "RPBE": 0.69}, "activation energy, with its formation, eV": {"r²SCAN": 1.96, "PBEsol": 2.07, "RPBE": 1.68}}, "run_times": ["r²SCAN relaxation of the crystal, and its stresses in each functional, in our DFT code (8 atoms): 132 s on 16 vCPUs (AMD EPYC).", "r²SCAN relaxation in our DFT code (128 atoms): 7 s on one H200.", "r²SCAN single point, with a search for lower electronic states, in our DFT code (128 atoms): 25 s on one H200.", "PBEsol single point, with a search for lower electronic states, in our DFT code (128 atoms): 14 s on one H200.", "RPBE single point, with a search for lower electronic states, in our DFT code (128 atoms): 18 s on one H200.", "r²SCAN vibrations in our DFT code, 2 runs (128 atoms): 17 to 18 s each on one H200.", "search for forms and paths on a learned potential (127 atoms): 3,117 s on 16 vCPUs (AMD EPYC).", "r²SCAN single points on proposed structures in our DFT code, 10 runs (127 atoms): 239 to 1,272 s each on 16 vCPUs (AMD EPYC, Intel Xeon).", "r²SCAN relaxation in our DFT code, 2 runs (127 atoms): 71 to 76 s each on 16 vCPUs (AMD EPYC).", "r²SCAN relaxation in our DFT code, 18 runs (127 atoms): 9 to 20 s each on one H100.", "r²SCAN climbing-image elastic band in our DFT code, 21 runs (127 atoms): 23 to 40 s each on one H100.", "r²SCAN single point, with a search for lower electronic states, in our DFT code, 2 runs (127 atoms): 514 to 528 s each on 16 vCPUs (AMD EPYC).", "PBEsol single point, with a search for lower electronic states, in our DFT code, 2 runs (127 atoms): 174 to 406 s each on 16 vCPUs (AMD EPYC, Intel Xeon).", "RPBE single point, with a search for lower electronic states, in our DFT code, 2 runs (127 atoms): 246 to 277 s each on 16 vCPUs (Intel Xeon).", "r²SCAN single point, with a search for lower electronic states, in our DFT code, 34 runs (127 atoms): 27 to 40 s each on one H100.", "PBEsol single point, with a search for lower electronic states, in our DFT code, 34 runs (127 atoms): 15 to 26 s each on one H100.", "RPBE single point, with a search for lower electronic states, in our DFT code, 34 runs (127 atoms): 16 to 26 s each on one H100.", "r²SCAN vibrations, for some of the atoms, in our DFT code, 2 runs (127 atoms): 2,760 to 4,869 s each on 16 vCPUs (AMD EPYC, Intel Xeon).", "r²SCAN vibrations, for some of the atoms, in our DFT code, 21 runs (127 atoms): 116 to 147 s each on one H100."]}